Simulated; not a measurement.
{"property": "nucleation of a metal on a surface: a small cluster, flat against heaped", "metal": "Mo", "atoms": 3, "substrate": "bare GaN(10-10)", "series": ["Mo clusters on bare GaN(10-10), by the number of atoms", "Clusters of 3 atoms on bare GaN(10-10), by the metal", "Clusters of 3 Mo atoms, by the substrate"], "slab": "The slab was cut from the bulk crystal, with 4 bilayers and a bare, relaxed back. The lowest 2 are held. Its cell has 96 atoms.", "method": "Plane-wave PAW DFT, with a dipole correction, a 2×2 k-mesh and 0.03 eV of Gaussian smearing, from which the energies are extrapolated to none. r²SCAN+rVV10 (cutoff 510 eV) chose the structures. PBEsol (510 eV) and rev-vdW-DF2 (510 eV) relaxed those again wherever they give a value, with no wider search. All are on r²SCAN+rVV10's lattice. In the DFT code each final energy had a search for lower electronic states with collinear spins, which doesn't try every magnetic order. There is no spin–orbit, zero-point or thermal term, and no vibrations were calculated. The free atom is in each method's lowest state, which needn't be the real atom's.", "search": "The learned potentials PET-MAD-S v1.6.0 and PET-OMat-S v1.0.0 (with D3) and a third one relaxed 370 random, grown and altered starts, and any that split or came within 4.3 Å of its periodic image was dropped. r²SCAN+rVV10 at 450 eV on a 1×1 k-mesh shifted off Γ began to relax 18 of their low structures, and went on with 6, of which 4 had the full settings. A potential also chose some of the relaxations' steps, but every structure here ends on DFT's own forces (at most 0.06 eV/Å, or 0.08 in the other relaxed methods).", "definitions": "A cluster is heaped if an atom sits on top of others, or stands over 1.2 Å above one and clearly further from the slab, so an upright one counts. Any other is called flat, and can be tilted, puckered or even three-dimensional. Either may be a saddle. One under which a bond of the slab has parted counts apart, as reacted. Reactions, alloying and defects weren't searched for. But for their difference, the energies are of the lower of flat and heaped, and a positive binding is a gain.", "known_errors": "This method missed our own marks against measurements. In r²SCAN+rVV10, dimers' binding on metals had a median error of 47% (0.09 eV; always guessing the measured median gives 34%), too strong in 6 of 14, with the right sign in 10 of 11 changes over 0.1 eV. Lone atoms' binding, nearly all on metals, had a median error of 26% (0.53 eV; always guessing the measured median gives 15%), too strong in 21 of 26, with the right sign in 48 of 62 changes over 0.1 eV. Whether the flat cluster of six is the lower gave the observed wetting in 50 of 59 pairs, and wrongly said 'wets' in 9 and 'does not wet' in 0, while guessing that metals alone are wetted gets 50. No nitride, silica or passivated face was among these. A search of twice the effort from another seed, on 25 random pairs of this sort, ended over 0.1 eV lower for 8 of 129 structures and as much higher for 1 (by at most 1.2 eV, or 11% of that one's binding against free atoms). It found 6 forms that the first hadn't, and missed 3. With a denser mesh (and a metal one layer thicker) or a wider sheet, the binding per atom of 12 clusters of four against free atoms moved by at most 0.09 eV (2%). Heaped less flat moved by at most 0.11 eV (10% of its mean size), but for one case whose new search missed the lowest heap, by 2.0 eV.", "doubts": ["Some of these results are doubtful; see the notes after them."], "energies_eV": {"heaped less flat, for the whole cluster (positive if flat is lower)": {"r²SCAN+rVV10": 1.01, "PBEsol": 0.94, "rev-vdW-DF2": 0.99}, "binding per atom, against lone adatoms": {"r²SCAN+rVV10": 1.0, "PBEsol": 1.3, "rev-vdW-DF2": 1.13}, "binding of the last atom, against a lone adatom": {"r²SCAN+rVV10": 1.07, "PBEsol": 1.48, "rev-vdW-DF2": 1.14}, "energy per atom over the bulk metal": {"r²SCAN+rVV10": 2.38, "PBEsol": 2.48, "rev-vdW-DF2": 2.3}, "binding per atom, against free atoms": {"r²SCAN+rVV10": 3.61, "PBEsol": 4.64, "rev-vdW-DF2": 4.46}}, "agreement_on_the_sign": {"heaped less flat, for the whole cluster (positive if flat is lower)": "all 3 methods agree", "binding per atom, against lone adatoms": "all 3 methods agree"}, "reacted_over_the_lowest_intact_in_r²SCAN+rVV10_eV": -0.84, "structures_in_r²SCAN+rVV10": {"surface_cell_ang": [[10.85, 0.0], [-4.94, 9.09]], "flat": {"shape": "planar", "raised_atoms": 0, "distances_between_neighbours_ang": [2.28, 2.29, 2.29], "each_atom's_nearest_in_the_slab_ang": ["Ga 2.72, Ga 2.72", "N 2.03", "N 2.03"], "heights_over_the_clean_slab's_highest_atom_but_H_ang": [2.35, 1.96, 1.96], "largest_move_of_a_slab_atom_but_H_ang": 0.43, "bader_charge_e": 0.96, "atoms'_Hirshfeld_moments_muB": [-0.1, 0.8, 0.8], "moment_of_the_cell_muB": 2.0, "highest_filled_and_lowest_empty_level_on_the_mesh_from_the_vacuum_eV": [-3.99, -3.37], "binding_within_the_cluster_lifted_off_and_frozen_eV": 3.75, "binding_of_that_frozen_cluster_to_the_slab_eV": 7.08, "distance_to_its_periodic_image_ang": 8.5, "atoms_from_its_middle_ang": ["Mo 0.62 -1.14 0.26", "Mo 0.69 1.11 -0.13", "Mo -1.31 0.03 -0.13"], "nearest_slab_atoms_ang": ["N 1.01 1.43 -2.11", "N -1.75 -0.07 -2.11", "Ga -0.73 -1.83 -1.99", "Ga 1.93 -0.38 -1.99", "Ga -0.66 1.22 -3.03", "N 0.87 -1.61 -3.07"]}, "heaped": {"shape": "planar", "raised_atoms": 1, "distances_between_neighbours_ang": [2.17, 2.35, 2.52], "each_atom's_nearest_in_the_slab_ang": ["N 2.18, N 2.18", "Ga 3.82", "Ga 2.56, Ga 2.56, N 2.75"], "heights_over_the_clean_slab's_highest_atom_but_H_ang": [1.53, 3.47, 1.69], "largest_move_of_a_slab_atom_but_H_ang": 0.34, "bader_charge_e": 0.99, "atoms'_Hirshfeld_moments_muB": [-0.5, 1.3, -0.9], "moment_of_the_cell_muB": 0.0, "highest_filled_and_lowest_empty_level_on_the_mesh_from_the_vacuum_eV": [-4.08, -3.66], "binding_within_the_cluster_lifted_off_and_frozen_eV": 3.97, "binding_of_that_frozen_cluster_to_the_slab_eV": 5.85, "distance_to_its_periodic_image_ang": 7.8, "atoms_from_its_middle_ang": ["Mo -0.56 1.02 -0.70", "Mo -0.09 0.16 1.24", "Mo 0.64 -1.19 -0.54"], "nearest_slab_atoms_ang": ["N -2.17 0.82 -2.15", "N 0.49 2.26 -2.15", "Ga 1.52 0.55 -2.20", "Ga -1.29 -0.98 -2.21", "N 0.42 -0.77 -3.24", "Ga -1.14 2.10 -3.18", "Ga 1.33 -2.45 -3.17", "N 2.97 -2.22 -2.18", "N 0.25 -3.70 -2.18"]}, "reacted": {"shape": "planar", "distances_between_neighbours_ang": [2.25, 2.5], "each_atom's_nearest_in_the_slab_ang": ["N 1.94, N 1.99, N 1.99", "N 2.03", "N 2.07"], "heights_over_the_clean_slab's_highest_atom_but_H_ang": [-0.02, 1.62, 1.71], "slab_bonds_parted": {"Ga–Ga": 2, "Ga–N": 2}, "largest_move_of_a_slab_atom_but_H_ang": 3.34, "bader_charge_e": 2.34, "atoms'_Hirshfeld_moments_muB": [1.1, -1.1, 1.7], "moment_of_the_cell_muB": 2.0, "highest_filled_and_lowest_empty_level_on_the_mesh_from_the_vacuum_eV": [-4.0, -3.54], "distance_to_its_periodic_image_ang": 7.9, "atoms_from_its_middle_ang": ["Mo 0.24 1.57 -1.12", "Mo 0.85 -0.22 0.51", "Mo -1.09 -1.35 0.61"], "nearest_slab_atoms_ang": ["N -0.84 0.33 -2.15", "N -0.65 3.35 -1.03", "N 2.00 1.88 -2.01", "N 1.76 -1.14 -1.05", "N -0.96 -2.63 -1.01", "Ga -2.55 0.22 -0.91", "Ga 0.13 -1.36 -2.07", "Ga 2.95 0.14 -1.93", "Ga -1.17 0.98 -3.92", "Ga -2.39 3.16 -1.96", "Ga 1.64 2.47 -3.89", "Ga 0.42 4.73 -1.93", "Ga 3.00 3.35 -1.33", "Ga -2.73 -2.84 -1.91", "Ga -1.14 3.93 0.89"]}}, "lone_adatom": {"binding_against_the_free_atom_eV": {"r²SCAN+rVV10": 2.61, "PBEsol": 3.34, "rev-vdW-DF2": 3.34}, "in_r²SCAN+rVV10": {"each_atom's_nearest_in_the_slab_ang": ["N 2.05, N 2.05"], "heights_over_the_clean_slab's_highest_atom_but_H_ang": [1.39], "largest_move_of_a_slab_atom_but_H_ang": 0.42, "bader_charge_e": 0.85, "atoms'_Hirshfeld_moments_muB": [2.4], "moment_of_the_cell_muB": 2.0, "highest_filled_and_lowest_empty_level_on_the_mesh_from_the_vacuum_eV": [-4.37, -3.6]}}, "free_atom's_unpaired_electrons": {"r²SCAN+rVV10": 6.0, "PBEsol": 6.0, "rev-vdW-DF2": 6.0, "HSE06+D3(BJ)": 6.0}, "bulk_metal_cohesive_energy_eV": {"r²SCAN+rVV10": 5.99, "PBEsol": 7.12, "rev-vdW-DF2": 6.76}, "clean_slab_in_r²SCAN+rVV10": {"band_edges_from_the_vacuum_on_a_2x2_mesh_through_Gamma_eV": [-5.87, -3.91]}, "other_runs": "Those of the lone adatom, the clean slab and the other references are in this pair's record of two atoms, and each smaller cluster's in its own.", "notes_on_the_results": {"doubts": ["The lone adatom is only metastable. A separate search found one that stretches or opens a bond of the surface, and is more strongly bound by 0.89 eV in r²SCAN+rVV10 (25% of its binding).", "With 3 Mo a reacted structure lies lower in r²SCAN+rVV10, so the intact ones that the energies use are only metastable."]}, "run_times": ["relaxations with a learned potential, and not DFT, 4 runs (99 atoms): 1 to 15 s each on one shared H100.", "search for a cluster's structures on the learned potential PET-MAD-S v1.6.0 (99 atoms): 510 s on 8 vCPUs (AMD EPYC).", "search for a cluster's structures on the learned potential PET-OMat-S v1.0.0 (99 atoms): 722 s on 8 vCPUs (AMD EPYC).", "r²SCAN+rVV10 points of a first look at a cluster, in the DFT code, 13 runs (99 atoms): 212 to 505 s each on 8 vCPUs (AMD EPYC, Intel Xeon).", "r²SCAN+rVV10 points of a first look at a cluster (first steps chosen on PET-MAD-S v1.6.0, corrected to them), in the DFT code, 3 runs (99 atoms): 210 to 599 s each on 8 vCPUs (AMD EPYC).", "r²SCAN+rVV10 points of a first look at a cluster (first steps chosen on PET-OMat-S v1.0.0, corrected to them), in the DFT code, 2 runs (99 atoms): 326 to 472 s each on 8 vCPUs (AMD EPYC).", "r²SCAN+rVV10 points that relax a cluster (first steps chosen on PET-MAD-S v1.6.0, corrected to them), in the DFT code, 2 runs (99 atoms): 141 to 323 s each on 8 vCPUs (AMD EPYC).", "r²SCAN+rVV10 points that relax a cluster, in the DFT code, 3 runs (99 atoms): 363 to 502 s each on 8 vCPUs (AMD EPYC).", "r²SCAN+rVV10 points that relax a cluster (first steps chosen on PET-OMat-S v1.0.0, corrected to them), in the DFT code (99 atoms): 202 s on 8 vCPUs (AMD EPYC).", "r²SCAN+rVV10 points that relax a cluster, with the search for lower states (first steps chosen on PET-MAD-S v1.6.0, corrected to them), in the DFT code (99 atoms): 785 s on 16 vCPUs (AMD EPYC).", "r²SCAN+rVV10 points that relax a cluster, with the search for lower states, in the DFT code, 2 runs (99 atoms): 618 to 938 s each on 16 vCPUs (AMD EPYC).", "r²SCAN+rVV10 points that relax a cluster, with the search for lower states (first steps chosen on PET-OMat-S v1.0.0, corrected to them), in the DFT code (99 atoms): 688 s on 16 vCPUs (AMD EPYC).", "PBEsol points that relax a cluster, with the search for lower states (first steps chosen on PET-MAD-S v1.6.0, corrected to them), in the DFT code (99 atoms): 245 s on 16 vCPUs (AMD EPYC).", "rev-vdW-DF2 points that relax a cluster, with the search for lower states (first steps chosen on PET-MAD-S v1.6.0, corrected to them), in the DFT code (99 atoms): 276 s on 16 vCPUs (AMD EPYC).", "r²SCAN+rVV10 single points of a cluster lifted off its slab, with the search for lower states, in the DFT code, 2 runs (3 atoms): 167 to 307 s each on 8 vCPUs (AMD EPYC).", "PBEsol points that relax a cluster, with the search for lower states, in the DFT code (99 atoms): 418 s on 16 vCPUs (AMD EPYC).", "rev-vdW-DF2 points that relax a cluster, with the search for lower states, in the DFT code (99 atoms): 532 s on 16 vCPUs (AMD EPYC)."]}